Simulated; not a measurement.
{"property": "how strain changes a point defect's energies", "host": "crystalline InGaZnO4 with Ga and Zn ordered", "formula": "InGaZnO4", "defect": "Si on a site of Ga paired with a vacancy of In", "symbol": "Si_Ga–v_In", "method": "Plane-wave PAW DFT, in a supercell of 168 sites with one k-point away from Γ, Gaussian smearing of 0.01 eV and no symmetry, at 0 K and without vibrations, dispersion or spin–orbit coupling. Each charge starts from its own lowest site, structure and spin, which a search of many sites, rebonded shapes and random moves had found in r²SCAN and HSE06, without strain and with an older build. HSE06 relaxed the atoms to 0.005 eV/Å without strain, and to 0.01 at each strain of the series. DD-r²SCAN, r²SCAN and HSEsol each moved the atoms again, without strain. Each method has its own lattice and elastic constants, and its cutoff's middle is 510 eV in HSE06, 570 eV in DD-r²SCAN, 570 eV in r²SCAN and 570 eV in HSEsol. DD-r²SCAN is a dielectric-dependent global hybrid on r²SCAN, whose 24.7% of exact exchange is the inverse of r²SCAN's optical permittivity. Each relaxed cell was searched for lower electronic states, with an open shell's net spin held. A strained one starts from the unstrained structure and magnetic order, so another form may come lower under strain. Dipoles come from the stress less the perfect supercell's, averaged over the defect's own symmetry. Charged formation energies have Kumagai and Oba's correction, with r²SCAN's static permittivity and its slope in the strain. Their dipoles take the band edge's own slope, in place of the program's estimated offset.", "known_error": "Against measurements, and as a share of their mean size, HSE06 missed the volumes of 12 dopants in Si, Ge, GaAs and diamond by 20% on average, the pressure shifts of 16 levels in Si, Ge, GaAs and InP by 19%, and the traceless dipoles of 6 defects in Si and diamond by 26%, with every clear sign right. Most of those levels' shifts are largely the band's own. No other host was checked, and so no oxide or nitride.", "definitions": "Strain and stress are positive in tension. The conventional cell's a lies along x and its b in the plane of x and y, and tensors are listed as xx, yy, zz, yz, xz and xy. The elastic dipole is minus the formation energy's slope in the strain, with the atoms' chemical potentials fixed. The relaxation volume is that energy's slope in the pressure, where 1 Å³ is 6.24 meV/GPa. It's the crystal's change of volume at a fixed number of sites. An atom's listed neighbours are only its nearest, and may leave out bonds that are over about a tenth longer. So these volumes and the series leave out the new site that a vacancy's atom may take elsewhere, which its formation volume and enthalpy would include. A charged defect's values depend on where its electrons go, and have the Fermi level tied to the valence band's top unless they name the conduction band. Where a strain splits either edge, dipoles and slopes take its mean, while the series takes the highest valence state and the lowest conduction one. Under biaxial strain the crystal is a film on the named plane with a free face, and under uniaxial stress a bar along the named direction with free sides, both by linear elasticity. The values hold only for the printed form and its copies under the host's symmetry. Any form on an unlike site or along an unlike bond wasn't strained, though it can lie close in energy and have slopes of the other sign.", "notes": ["By the search it can also take the charge +1 and +2, at which it wasn't strained.", "All the methods share a supercell and k-point that needn't have the host's symmetry. Where an unpaired electron has nearly equal orbitals to choose from, that can pick one or turn the dipole.", "r²SCAN has no value for the charge -1, since its spin was shared out differently."], "host_crystal": {"space_group": "P2/m", "a_b_c_Å": {"HSE06": [5.751, 3.292, 8.862], "DD-r²SCAN": [5.718, 3.272, 8.774], "r²SCAN": [5.758, 3.296, 8.828], "HSEsol": [5.709, 3.269, 8.758]}, "β_in_HSE06_degrees": 103.1, "volume_per_atom_Å3": {"HSE06": 11.67, "DD-r²SCAN": 11.42, "r²SCAN": 11.65, "HSEsol": 11.37}, "bulk_modulus_GPa": {"HSE06": 171, "DD-r²SCAN": 189, "r²SCAN": 176, "HSEsol": 187}, "elastic_constants_in_HSE06_GPa": {"C11": 278, "C12": 146, "C13": 133, "C15": 8, "C22": 283, "C23": 132, "C25": -10, "C33": 206, "C35": 2, "C44": 73, "C46": -11, "C55": 71, "C66": 66}, "band_gap_eV": {"HSE06": 3.03, "DD-r²SCAN": 4.2, "r²SCAN": 1.79, "HSEsol": 3.04}, "gap_under_pressure_meV_per_GPa": {"HSE06": 23.1, "DD-r²SCAN": 23.0, "r²SCAN": 19.7, "HSEsol": 22.7}, "dipole_to_add_per_unit_charge_for_the_conduction_band_in_HSE06_eV": [6.1, 8.3, 1.0, 0.0, 0.0, 0.0]}, "states": [{"charge": -1, "net_spin_μB": 1, "structure_in_HSE06": {"point_group_within_0.04_Å": "1", "in_words": "One Si has 4 O at 1.62 to 1.68 Å, and lies 0.33 Å from a site of Ga, which in the perfect crystal has 5 neighbours at a mean 1.95 Å. A site of In, which in the perfect crystal has 6 neighbours at a mean 2.19 Å, is empty, with 6 O at 2.35 to 2.46 Å from its middle. The host's other largest moves are O by 0.31 Å. The largest moments, in μB, are 0.88 on O.", "nearest_atoms_Å": ["Si -0.48 0.83 -1.38", "O -0.54 0.96 0.24", "O -2.05 0.81 -1.89", "O 0.29 -0.58 -1.80", "O 0.33 2.22 -1.86", "O 2.55 -0.83 0.23", "O -1.66 -0.85 2.49", "O -0.58 -2.64 0.13", "O 1.57 -2.65 2.57", "O 1.59 0.98 2.61"]}, "Bader_charges_and_volumes_in_HSE06": "Si +3.29 e and 2.9 Å³; the perfect host's Ga +1.99 e and 8.0 Å³; the perfect host's In +1.98 e and 11.6 Å³; the perfect host's O -1.33 e and 13.1 Å³; the perfect host's Zn +1.35 e and 9.8 Å³", "elastic_dipole_eV": {"HSE06": [-4.9, -5.6, 1.3, 0.5, 2.1, 0.3], "DD-r²SCAN": [-5.8, -6.6, 1.9, 0.4, 2.3, 0.3], "HSEsol": [-5.6, -6.4, 1.0, 0.4, 2.2, 0.3]}, "relaxation_volume_Å3": {"HSE06": -1.7, "DD-r²SCAN": -1.9, "HSEsol": -2.3}, "relaxation_volume_with_the_Fermi_level_at_the_conduction_band_Å3": {"HSE06": -5.4, "DD-r²SCAN": -5.6, "HSEsol": -5.9}, "slopes_of_the_formation_energy": {"meV_per_%_of_biaxial_strain": {"(0 0 1)": {"HSE06": 120, "DD-r²SCAN": 145, "HSEsol": 130}}, "meV_per_%_of_strain_under_uniaxial_stress": {"[1 0 0]": {"HSE06": 40, "DD-r²SCAN": 46, "HSEsol": 40}}}}, {"charge": -2, "net_spin_μB": 0, "structure_in_HSE06": {"point_group_within_0.1_Å": "1", "in_words": "One Si has 4 O at 1.62 to 1.68 Å, and lies 0.33 Å from a site of Ga, which in the perfect crystal has 5 neighbours at a mean 1.95 Å. A site of In, which in the perfect crystal has 6 neighbours at a mean 2.19 Å, is empty, with 6 O at 2.36 to 2.52 Å from its middle. The host's other largest moves are O by 0.31 Å and O by 0.31 Å.", "nearest_atoms_Å": ["Si -0.49 0.82 -1.38", "O -0.56 0.97 0.24", "O -2.05 0.81 -1.89", "O 0.29 -0.58 -1.80", "O 0.32 2.22 -1.86", "O 2.62 -0.81 0.28", "O -1.67 -0.85 2.49", "O -0.61 -2.65 0.13", "O 1.58 -2.70 2.59", "O 1.61 1.03 2.64"]}, "Bader_charges_and_volumes_in_HSE06": "Si +3.29 e and 2.9 Å³", "elastic_dipole_eV": {"HSE06": [-4.0, -5.4, -1.2, 0.5, 1.1, 0.3], "DD-r²SCAN": [-5.0, -6.6, -0.7, 0.5, 1.3, 0.3], "r²SCAN": [-5.8, -7.3, -2.9, 0.5, 1.7, 0.3], "HSEsol": [-4.8, -6.1, -1.3, 0.4, 1.2, 0.3]}, "relaxation_volume_Å3": {"HSE06": -2.7, "DD-r²SCAN": -2.8, "r²SCAN": -4.4, "HSEsol": -3.0}, "relaxation_volume_with_the_Fermi_level_at_the_conduction_band_Å3": {"HSE06": -10.1, "DD-r²SCAN": -10.2, "r²SCAN": -10.7, "HSEsol": -10.3}, "slopes_of_the_formation_energy": {"meV_per_%_of_biaxial_strain": {"(0 0 1)": {"HSE06": 78, "DD-r²SCAN": 107, "r²SCAN": 94, "HSEsol": 93}}, "meV_per_%_of_strain_under_uniaxial_stress": {"[1 0 0]": {"HSE06": 19, "DD-r²SCAN": 26, "r²SCAN": 24, "HSEsol": 24}}}}], "levels": [{"transition": "(-1/-2)", "above_the_valence_band_eV": {"HSE06": 1.26, "DD-r²SCAN": 1.9, "HSEsol": 1.14}, "growth_of_its_distance_from_the_valence_band_meV_per_GPa": {"HSE06": -6, "DD-r²SCAN": -6, "HSEsol": -4}, "growth_of_its_distance_from_the_conduction_band_meV_per_GPa": {"HSE06": 29, "DD-r²SCAN": 29, "HSEsol": 27}}], "agreement_of_the_methods": "Each of the defect's volumes and slopes has 3 to 4 methods. Of the 10 that aren't close to zero, they agree on every sign, and their range is a median 21% of the largest size. They agree on the order of the charges' volumes.", "series_in_HSE06": {"hydrostatic_pressure": {"volume_change_%": [-1.5, 0.0, 1.5], "pressure_GPa": [2.68, 0.0, -2.45], "band_gap_eV": [3.092, 3.032, 2.974], "charge_-1": {"change_in_formation_energy_meV": [-36, 0, 20], "mean_distance_from_Si_to_its_4_nearest_O_Å": [1.65, 1.654, 1.658], "mean_distance_from_an_empty_site_of_In_to_its_neighbours_Å": [2.382, 2.41, 2.436]}, "charge_-2": {"change_in_formation_energy_meV": [-54, 0, 38], "mean_distance_from_Si_to_its_4_nearest_O_Å": [1.65, 1.654, 1.658], "mean_distance_from_an_empty_site_of_In_to_its_neighbours_Å": [2.417, 2.443, 2.467]}, "(-1/-2)_above_the_valence_band_eV": [1.238, 1.256, 1.274]}, "biaxial_strain_on_(0 0 1)": {"strain_%": [-2.0, -1.0, 0.0, 1.0, 2.0], "stress_GPa": [-5.47, -2.64, 0.0, 2.47, 4.77], "volume_change_per_unit_strain": 0.71, "band_gap_eV": [3.303, 3.166, 3.032, 2.904, 2.783], "rise_of_the_valence_top_beyond_its_mean_slope_meV": [0, 0, 0, -1, -5], "charge_-1": {"change_in_formation_energy_meV": [-358, -150, 0, 94, 127], "mean_distance_from_Si_to_its_4_nearest_O_Å": [1.646, 1.65, 1.654, 1.657, 1.658], "mean_distance_from_an_empty_site_of_In_to_its_neighbours_Å": [2.361, 2.387, 2.41, 2.431, 2.448]}, "charge_-2": {"change_in_formation_energy_meV": [-288, -112, 0, 50, 36], "mean_distance_from_Si_to_its_4_nearest_O_Å": [1.646, 1.65, 1.654, 1.657, 1.658], "mean_distance_from_an_empty_site_of_In_to_its_neighbours_Å": [2.392, 2.419, 2.443, 2.465, 2.483]}, "(-1/-2)_above_the_valence_band_eV": [1.326, 1.294, 1.256, 1.212, 1.165]}, "uniaxial_stress_along_[1 0 0]": {"strain_%": [-1.0, 0.0, 1.0], "stress_GPa": [-1.73, 0.0, 1.7], "volume_change_per_unit_strain": 0.24, "band_gap_eV": [3.063, 3.032, 3.002], "charge_-1": {"change_in_formation_energy_meV": [-47, 0, 34], "mean_distance_from_Si_to_its_4_nearest_O_Å": [1.653, 1.654, 1.655], "mean_distance_from_an_empty_site_of_In_to_its_neighbours_Å": [2.402, 2.41, 2.418]}, "charge_-2": {"change_in_formation_energy_meV": [-28, 0, 11], "mean_distance_from_Si_to_its_4_nearest_O_Å": [1.653, 1.654, 1.655], "mean_distance_from_an_empty_site_of_In_to_its_neighbours_Å": [2.435, 2.443, 2.451]}, "(-1/-2)_above_the_valence_band_eV": [1.275, 1.256, 1.233]}}, "run_times": ["HSE06 relaxation and search for lower states of the perfect supercell, in the DFT code (168 atoms): 39 s on one H100.", "HSE06 relaxation and search for lower states, in the DFT code, 2 runs (167 atoms): 36 to 41 s each on one H200.", "HSE06 relaxations and searches for lower states under strain of the perfect supercell, in the DFT code, 3 runs (168 atoms): 62 to 110 s each on one H200.", "HSE06 relaxations and searches for lower states under strain, in the DFT code (167 atoms): 317 s on one H200.", "HSE06 relaxations and searches for lower states under strain, in the DFT code (167 atoms): 232 s on one H100.", "DD-r²SCAN relaxation and search for lower states of the perfect supercell, in the DFT code (168 atoms): 48 s on one H200.", "DD-r²SCAN relaxation and search for lower states, in the DFT code, 2 runs (167 atoms): 46 to 59 s each on one H200.", "r²SCAN relaxation and search for lower states of the perfect supercell, in the DFT code (168 atoms): 88 s on 16 vCPUs (AMD EPYC).", "r²SCAN relaxation and search for lower states, in the DFT code, 2 runs (167 atoms): 103 to 312 s each on 16 vCPUs (AMD EPYC).", "HSEsol relaxation and search for lower states of the perfect supercell, in the DFT code (168 atoms): 53 s on one H200.", "HSEsol relaxation and search for lower states, in the DFT code, 2 runs (167 atoms): 52 to 55 s each on one H200."]}